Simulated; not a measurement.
{"property": "local vibrational modes of a defect", "host": "4H-SiC", "formula": "SiC", "defect": "an interstitial Si", "symbol": "Si_i", "charge": "+4", "space_group_of_the_host": "P6_3mc", "series": ["Local modes of an interstitial atom in 4H-SiC", "Local modes of Si_i in 4H-SiC, by charge", "Local modes of Si_i(+4) across hosts"], "method": "Every value is calculated by DFT, and not measured, in the plane-wave PAW program VASP 6.6.1, and is in the meta-GGA r²SCAN unless it's under another method's name. The cell has 96 sites, on the lattice of r²SCAN in our DFT code, with one mean-value k-point, a cutoff of 500 eV and the PAW files C_GW_new and Si. Its charge has a uniform background, and its forces no correction for that. Each run began with a rough one in PBEsol, from neutral atoms, whose mismatch in charge can set off a BRMIX warning there. The form and spin that it starts from were the lowest at this charge in HSE06, in a search of many sites, shapes and spins in our DFT code, in which this charge is stable for some Fermi levels. That leaves out states whose carrier spreads into the host's bands. Such a search misses a lower form in about 4% of cases. r²SCAN relaxed that start, and moved the light atom (Si#1) by ±0.02 Å along three axes. The other force constants began as the perfect supercell's in r²SCAN, with guessed springs for new bonds. Those that a local mode needs were then calculated, by further moves along it, until at least 95% of it lay along calculated moves. That analysis is by our own code. To compare methods, the screened hybrid HSE06 and the GGAs PBEsol and RPBE were each set to relax the defect in that cell, and to move one light atom there along its stiffest axis. All keep that one lattice. Each method's own would change its values. There is no dispersion term, spin–orbit coupling, temperature or zero-point expansion of the lattice.", "lab_check": "For modes of heavier atoms, r²SCAN passed a check against 45 measured lines in semiconductors, with none in an oxide. It found no mode for one. Its harmonic values of the rest were 2.0% off on average and 9% at worst, and its changes between defects in one host were 8% off, with the right sign in 269 of the 270 that were over 3%. HSE06 was about 2% off, and PBEsol and RPBE 3 to 4% too low. Over both H and heavier atoms, 45 isotope shifts were 4.6% off. Most of the measured lines were read in abstracts, reviews and tables, and no mode in a gap of the host's bands was among them.", "known_error": "In 95 defects in oxides, nitrides and other crystals with wide gaps, a cell of about twice this size changed local modes by 0.5% on average and 2.6% at most, but for one that relaxed otherwise. A 2×2×2 k-mesh changed those of about 120 defects by 0.2% on average and 3% at most. Harder PAW files at 950 eV changed 115 defects' modes by 0.5% on average and 7% at most. Moving every atom changed three defects' by at most 0.2%. A mode near a band's edge can count as local in one cell and not in another, and one can be missed if it's weakly localised, above all in a gap, or if it lies mostly on a displaced neighbour. Under 1,000 cm⁻¹ HSE06's values, which come from its forces, are now and then rough. ", "definitions": "A local mode here lies outside the perfect crystal's phonon bands (over 1% above their top, or in a gap and 2.5% clear of them), and has at least 30% of its kinetic energy on the light atoms and their neighbours. The defect's other atoms may have modes of their own, which are given apart, and only where they were calculated and lie over 2% above the bands. The point group is that of the atoms within about 3 Å of the defect, to 0.05 Å. Modes that it makes degenerate are given as one, at their mean, since the cell's shape and its k-points can split them, and can lower the point group too. Wavenumbers are harmonic unless they're called anharmonic, and are for each element's commonest isotope. Whether a mode shows in infrared absorption or Raman scattering isn't calculated. A light atom's force constants and own wavenumbers are with every other atom held, along its three principal axes, and aren't lines of a spectrum. Its quartiles are those of the wavenumbers among which its kinetic energy along that axis is shared once all atoms move. Inside the host's bands these are rough, since they rest mostly on the perfect crystal's force constants, and are no sharp lines. A small v is a vacancy.", "structure_in_r²SCAN": {"shape": "One Si lies between the sites, with 4 C at 1.82 to 1.83 Å and 6 Si at 2.39 Å.", "point_group": "C3v", "atoms_Å": {"Si#1": "0.000 0.000 0.000", "C#2": "0.001 -1.720 0.609", "C#3": "1.490 0.860 0.609", "C#4": "0.001 -0.001 -1.826", "C#5": "-1.491 0.861 0.609", "Si#6": "-1.686 -0.969 1.386", "Si#7": "1.685 -0.970 1.385", "Si#8": "-0.002 1.945 1.388", "Si#9": "0.002 -1.941 -1.395", "Si#10": "-1.681 0.970 -1.396", "Si#11": "1.683 0.969 -1.395"}, "largest_force_left_eV/Å": 0.009}, "electrons_in_r²SCAN": {"net_spin_μB": 0, "least_gap_within_one_spin_at_the_k_point_eV": 2.68, "energies_of_other_net_spins_above_it_unrelaxed_eV": {"2 μB": 2.71}}, "top_of_the_host's_phonon_bands_in_r²SCAN": "956 cm⁻¹, from the force constants of a perfect cell of 160 sites. Those lack the long-range field of the longest longitudinal optical waves, which may lie higher, or in a gap. Without that field a gap among the optical bands can also close, and a mode in it then isn't listed.", "local_modes": "In r²SCAN none was found about Si#1, whose motion is shared among the host's own modes, or only weakly localised.", "light_atoms_in_r²SCAN": [{"atom": "Si#1", "neighbours_Å": {"C#3": 1.825, "C#2": 1.825, "C#4": 1.826, "C#5": 1.827, "Si#6": 2.388, "Si#7": 2.388, "Si#8": 2.389, "Si#9": 2.39, "Si#10": 2.391, "Si#11": 2.391}, "principal_axes": [{"axis": "0.10 0.06 0.99", "force_constant_eV/Å²": 32.6, "own_wavenumber_cm⁻¹": 563, "quartiles_cm⁻¹": [320, 480, 610]}, {"axis": "0.65 0.75 -0.12", "force_constant_eV/Å²": 32.3, "own_wavenumber_cm⁻¹": 560, "quartiles_cm⁻¹": [320, 460, 610]}, {"axis": "0.76 -0.65 -0.04", "force_constant_eV/Å²": 32.2, "own_wavenumber_cm⁻¹": 559, "quartiles_cm⁻¹": [320, 460, 610]}]}], "own_wavenumber_of_Si#1_along_its_stiffest_axis": {"by_method_cm⁻¹": {"r²SCAN": 563, "HSE06": 566, "PBEsol": 554, "RPBE": 555}, "methods'_range_as_%_of_their_mean": 2.2}, "bonds_by_method_Å": {"mean from Si#1 to C#3, C#2, C#4 and C#5": {"r²SCAN": 1.825, "HSE06": 1.823, "PBEsol": 1.83, "RPBE": 1.832}}, "host_crystal": {"primitive_cell_Å": ["3.0779 0.0000 0.0000", "-1.5390 2.6655 0.0000", "0.0000 0.0000 10.0772"], "supercell_matrices": {"96 sites": [[4, 2, 0], [-2, 2, 0], [1, 2, 1]]}}, "run_times": ["r²SCAN relaxation, force constants and local modes, in VASP, in the small cell (97 atoms): 2,282 s on 16 vCPUs (AMD EPYC).", "HSE06 relaxation and displacements, in VASP, in the small cell (97 atoms): 523 s on 32 vCPUs (Intel Xeon).", "PBEsol relaxation and displacements, in VASP, in the small cell (97 atoms): 260 s on 16 vCPUs (AMD EPYC).", "RPBE relaxation and displacements, in VASP, in the small cell (97 atoms): 242 s on 16 vCPUs (AMD EPYC).", "r²SCAN single point at another spin, in VASP, in the small cell (97 atoms): 135 s on 16 vCPUs (AMD EPYC)."]}